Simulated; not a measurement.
{"formula": "Ce(NH3)3Cl3", "space_group": "P-1", "property": "effective masses", "method": {"name": "r²SCAN+rVV10 without spin–orbit coupling or phonons, as the bare bands' conductivity masses, averaged over each edge's carriers at 300 K", "program": "The DFT code and BoltzTraP2 26.3.1"}, "notes": ["A carrier's mass is the harmonic mean over directions.", "The distance to the next band is the least at one k-point, among the states within 0.1 eV of the edge.", "A density-of-states mass is that of one band with both spins which would hold as many carriers.", "The moments are held in their order, which a real crystal may have lost at 300 K. Another order, even of nearly the same energy, can halve or double a heavy mass.", "Values are capped at 50 mₑ. A heavier mass is only rough, and the interpolation's noise can make it far too light.", "Coordinates of k are in the reciprocal axes of the conventional cell.", "The remaining notes are on the crystal's structure and ground state.", "r²SCAN leaves the 4f electron of trivalent Ce at the Fermi level, which can make an insulator a metal. A partly filled 4f shell has several states in r²SCAN, and a calculation can end in one that is up to 0.1 eV per atom above the lowest.", "r²SCAN+rVV10 can choose the wrong magnetic order, or give one to a crystal that really has none."], "caution": "Some of these results are doubtful; see the notes after them.", "values": {"electron_mass_mₑ": "over 50", "electron_masses_by_direction_mₑ": {"at 2° from b": "over 50", "at 6° from [10−1]": "over 50", "at 24° from [101]": "over 50"}, "electron_density_of_states_mass_mₑ": 20, "effective_density_of_conduction_states_at_300_K_per_cm3": 2.2e+21, "conduction_bottom_at": "zone-boundary point k = (0, 0.5, 0.5)", "distance_to_the_next_conduction_band_of_its_spin_eV": 0.0, "distance_to_the_conduction_bottom_of_the_other_spin_eV": 0.79, "hole_mass_mₑ": "over 50", "hole_masses_by_direction_mₑ": {"along a": "over 50", "at 20° from the normal to the ac plane": "over 50", "at 16° from [011]": "over 50"}, "hole_density_of_states_mass_mₑ": 19, "effective_density_of_valence_states_at_300_K_per_cm3": 2.1e+21, "valence_top_at": "zone-boundary point k = (0, 0.5, 0)", "distance_to_the_next_valence_band_of_its_spin_eV": 0.08, "distance_to_the_valence_top_of_the_other_spin_eV": 2.95}, "structure": {"cell": {"a": 5.901, "b": 7.237, "c": 9.955, "alpha": 85.68, "beta": 86.42, "gamma": 86.08}, "sites": [["Ce", "1a", 0, 0, 0], ["Ce", "1h", 0.5, 0.5, 0.5], ["N", "2i", 0.2057, 0.9922, 0.761], ["N", "2i", 0.1999, 0.6809, 0.0727], ["N", "2i", 0.2304, 0.2774, 0.4114], ["H", "2i", 0.0676, 0.2869, 0.4524], ["H", "2i", 0.1042, 0.0548, 0.6895], ["H", "2i", 0.0967, 0.605, 0.1383], ["H", "2i", 0.2192, 0.2945, 0.3091], ["H", "2i", 0.2403, 0.8577, 0.7379], ["H", "2i", 0.348, 0.6892, 0.1184], ["H", "2i", 0.285, 0.1413, 0.4289], ["H", "2i", 0.3565, 0.0539, 0.7514], ["H", "2i", 0.241, 0.6018, -0.0069], ["Cl", "2i", 0.261, 0.8111, 0.3978], ["Cl", "2i", 0.2451, 0.5073, 0.7384], ["Cl", "2i", 0.3249, 0.1994, 0.0877]], "relaxed_in": "r²SCAN+rVV10", "starting_structure": "a guess, made by putting other elements into another crystal's structure, and relaxing or resizing it with learned potentials"}, "ground_state": {"method": "r²SCAN+rVV10", "program": "dft", "energy_above_hull_meV_per_atom": 8, "magnetic_order": "ferromagnetic", "kind_of_order_is_decided_in_this_method": false}, "notes_on_the_results": {"notes": ["Electrons, whose edge lies at the zone-boundary point k = (0, 0.5, 0.5): 88 mₑ at 2° from b, 1000 at 6° from [10−1] and 2200 at 24° from [101], with a harmonic mean of 230. Their density-of-states mass, that of one band with both spins which would hold as many carriers as all their valleys do, is 19.9 mₑ. At the edge's own wavevector, the next band of its spin lies 0.03 eV higher. Among the states within 0.1 eV of the edge, that vertical distance falls to zero. The other spin's edge lies about 0.79 eV higher.", "The valence band comes within 0.02 eV of its top at the zone-boundary point k = (0, 0.5, 0.5) too.", "Holes, whose edge lies at the zone-boundary point k = (0, 0.5, 0): 890 mₑ along a, 57000 at 20° from the normal to the ac plane and over 100000 at 16° from [011], with a harmonic mean of 2600. Their band comes within 0.02 eV of that edge at the zone-boundary point k = (0, 0.5, 0.5), where the gap counts as direct. Their density-of-states mass, that of one band with both spins which would hold as many carriers as all their valleys do, is 19.2 mₑ. At the edge's own wavevector, the next band of its spin lies 0.08 eV lower. Among the states within 0.1 eV of the edge, that vertical distance is no smaller. The other spin's edge lies about 2.95 eV lower.", "The gap of these bands, 1.13 eV, is well under HSE06's, 4.77, so their edges may be other states than the real ones, or have other shapes.", "The conduction band may be cerium's 4f, which r²SCAN misplaces.", "The remaining notes are on the crystal's structure and ground state.", "The crystal lies 8 meV per atom above another structure of this formula, one built by analogy with a form of InN₃H₉Cl₃, in space group P1.", "The magnetic order is undecided, since the lowest states are too close to rank with confidence.", "Beside the open 4f shell of trivalent Ce, the gap in r²SCAN+rVV10 usually opens at the 4f levels, and one of this size was typically a third of HSE06's in our tests."], "on_the_method": {"known_error": "We have no test on magnets or on crystals of molecules or on bands as narrow as its electrons' and holes', whose masses depend strongly on the functional, and whose real carriers often hop as small polarons."}}, "run_times": {"this_property": ["r²SCAN+rVV10 single point with band energies, 4 runs (32 atoms, 96 k-points, spin-polarised): from 57 s (bands at 36 k-points) to 2.3 min (bands at 320 k-points) on 16 vCPUs (Intel Xeon), summing to 6.5 min.", "BoltzTraP2, band interpolation and Boltzmann transport (32 atoms, 8 bands, 71 irreducible k-points): 3 s on 4 vCPUs (AMD EPYC).", "Together these used 1.7 vCPU-hours."]}}